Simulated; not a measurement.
{"formula": "Ti3Nb3Au2", "space_group": "R32", "property": "plasma frequency and Fermi velocity", "method": {"name": "r²SCAN", "program": "The DFT code and BoltzTraP2 26.3.1", "known_error": "In our tests on 28 metals, its plasma frequencies missed the measured ones by 13% in the median and were mostly too high, most of all in the magnets Fe and FeSn, at 1.7 and 2.6 times the measured."}, "notes": ["BoltzTraP2 interpolated the bands from 1150 irreducible k-points. The sums over the Fermi surface are at 300 K, without spin–orbit coupling. The plasma frequency is Drude's, unscreened. All electrons are taken to have one mean free path λ, which isn't calculated. Correlations that make electrons heavier are left out."], "structure": {"cell": {"a": 7.263, "c": 8.964}, "sites": [["Ti", "9d", 0.2527, 0, 0], ["Nb", "9e", 0.7559, 0, 0.5], ["Au", "6c", 0, 0, 0.24]], "relaxed_in": "r²SCAN", "starting_structure": "a guess, made by putting other elements into another crystal's structure, and relaxing or resizing it with learned potentials"}, "values": {"plasma_frequency_eV": 2.31, "rms_fermi_velocity_1e5_m_per_s": 2.55, "resistivity_times_mean_free_path_1e-16_ohm_m2": 27.1, "lowest_plasma_frequency_eV": 2.27, "highest_plasma_frequency_eV": 2.33, "resistivity_times_mean_free_path_along_best_axis_1e-16_ohm_m2": 27.1, "resistivity_times_mean_free_path_along_worst_axis_1e-16_ohm_m2": 27.2}, "ground_state": {"method": "r²SCAN", "program": "dft", "energy_above_hull_meV_per_atom": 0, "magnetic_order": "none"}, "notes_on_the_results": {"notes": ["The plasma frequency is 2.33 eV in the ab plane and 2.27 along c, with a root mean square of 2.31. On their own k-mesh, these sums have 0.54 states per eV and atom at the Fermi level.", "The resistivity times λ is 27.1 × 10⁻¹⁶ Ω m² in the ab plane and 27.2 along c, with a harmonic mean of 27.1."]}, "run_times": {"this_property": ["r²SCAN single point with band energies (8 atoms, 500 k-points, bands at 85 k-points): 28 s on 4 vCPUs (AMD EPYC).", "r²SCAN single point with band energies, 6 runs (8 atoms, 500 k-points): from 11 s (bands at 170 k-points) to 38 s (bands at 1,150 k-points) on 16 vCPUs (AMD EPYC), summing to 2.1 min.", "BoltzTraP2, band interpolation and Boltzmann transport, 4 runs (8 atoms): from 4 s (6 bands, 85 irreducible k-points) to 11 s (8 bands, 1,150 irreducible k-points) on 4 vCPUs (AMD EPYC), summing to 23 s.", "Together these used 38 vCPU-minutes."]}}